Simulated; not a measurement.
{"series": "Ordered monolayers: R–PO(OH)₂ → RPO₃* + H₂; bare Rh(111); 4.02 molecules per nm²", "what_changes": "the tail", "about": "These values are gathered from the members' own records, and the series may have further members that aren't given here. A pair of members is compared in the methods that have both. The methods disagree on it if two put it in opposite orders, each by more than any stated margin, and it's otherwise too close to tell if one is within that margin. Signs are counted likewise. A percentage is null where the mean size is within the margin. Agreement between methods doesn't show that they're right.", "quantities": [{"quantity": "the energy of the equation, per molecule, in eV", "methods_and_checks": ["Plane-wave PAW DFT in VASP 6.6.1, at 0 K with no vibrations. rev-vdW-DF2 relaxed the structures, and r²SCAN+rVV10, optB88-vdW and BEEF-vdW are single points on those. These calculations missed our marks against measured monolayers, as their changes of work function are off by 69 to 87%, mostly too negative, and their energies are unchecked. A second, harder search of 55 random layers found a packing over 0.1 eV lower for 3 of them, by up to 0.3 eV (16%). It moved their changes of work function, which depend strongly on the packing, by about 0.14 eV (12%) on average, and by up to 1.6 eV."], "members": [{"member": "R = butyl", "rev-vdW-DF2": -1.08, "r²SCAN+rVV10": -1.32, "optB88-vdW": -1.31, "BEEF-vdW": -0.55}, {"member": "R = phenyl", "rev-vdW-DF2": -1.19, "r²SCAN+rVV10": -1.44, "optB88-vdW": -1.42, "BEEF-vdW": -0.68}, {"member": "R = octyl", "rev-vdW-DF2": -1.4, "r²SCAN+rVV10": -1.63, "optB88-vdW": -1.77, "BEEF-vdW": -0.83}, {"member": "R = dodecyl", "rev-vdW-DF2": -1.76, "r²SCAN+rVV10": -2.02, "optB88-vdW": -2.27, "BEEF-vdW": -1.11}, {"member": "R = octadecyl", "rev-vdW-DF2": -2.29, "r²SCAN+rVV10": -2.55, "optB88-vdW": -3.01, "BEEF-vdW": -1.53}], "agreement": {"margin": 0.1, "all methods": {"on_each_member's_sign": {"agree": 5, "disagree": 0}, "on_each_pair's_order": {"agree": 10, "disagree": 0}}, "r²SCAN+rVV10 against rev-vdW-DF2": {"on_each_member's_sign": {"agree": 5, "disagree": 0}, "on_each_pair's_order": {"agree": 10, "disagree": 0}, "mean_difference": -0.248, "mean_absolute_difference_as_percent_of_the_mean_size": 16.1, "mean_absolute_difference_in_changes_between_members_as_percent_of_their_mean_size": 2.7}, "optB88-vdW against rev-vdW-DF2": {"on_each_member's_sign": {"agree": 5, "disagree": 0}, "on_each_pair's_order": {"agree": 10, "disagree": 0}, "mean_difference": -0.412, "mean_absolute_difference_as_percent_of_the_mean_size": 26.7, "mean_absolute_difference_in_changes_between_members_as_percent_of_their_mean_size": 42.1}, "BEEF-vdW against rev-vdW-DF2": {"on_each_member's_sign": {"agree": 5, "disagree": 0}, "on_each_pair's_order": {"agree": 10, "disagree": 0}, "mean_difference": 0.604, "mean_absolute_difference_as_percent_of_the_mean_size": 39.1, "mean_absolute_difference_in_changes_between_members_as_percent_of_their_mean_size": 20.7}}}, {"quantity": "the change of work function, in eV", "methods_and_checks": ["Plane-wave PAW DFT in VASP 6.6.1, at 0 K with no vibrations. rev-vdW-DF2 relaxed the structures, and r²SCAN+rVV10, optB88-vdW and BEEF-vdW are single points on those. These calculations missed our marks against measured monolayers, as their changes of work function are off by 69 to 87%, mostly too negative, and their energies are unchecked. A second, harder search of 55 random layers found a packing over 0.1 eV lower for 3 of them, by up to 0.3 eV (16%). It moved their changes of work function, which depend strongly on the packing, by about 0.14 eV (12%) on average, and by up to 1.6 eV."], "members": [{"member": "R = butyl", "rev-vdW-DF2": -1.06, "r²SCAN+rVV10": -0.86, "optB88-vdW": -0.98, "BEEF-vdW": -0.81}, {"member": "R = phenyl", "rev-vdW-DF2": -1.25, "r²SCAN+rVV10": -1.05, "optB88-vdW": -1.15, "BEEF-vdW": -0.99}, {"member": "R = octyl", "rev-vdW-DF2": -1.07, "r²SCAN+rVV10": -0.87, "optB88-vdW": -0.99, "BEEF-vdW": -0.8}, {"member": "R = dodecyl", "rev-vdW-DF2": -1.13, "r²SCAN+rVV10": -0.93, "optB88-vdW": -1.06, "BEEF-vdW": -0.85}, {"member": "R = octadecyl", "rev-vdW-DF2": -1.12, "r²SCAN+rVV10": -0.92, "optB88-vdW": -1.05, "BEEF-vdW": -0.86}], "agreement": {"margin": 0.3, "all methods": {"on_each_member's_sign": {"agree": 5, "disagree": 0}, "on_each_pair's_order": {"agree": 0, "disagree": 0, "too_close_to_tell": 10}}, "r²SCAN+rVV10 against rev-vdW-DF2": {"on_each_member's_sign": {"agree": 5, "disagree": 0}, "on_each_pair's_order": {"agree": 0, "disagree": 0, "too_close_to_tell": 10}, "mean_difference": 0.2, "mean_absolute_difference_as_percent_of_the_mean_size": 17.8, "mean_absolute_difference_in_changes_between_members_as_percent_of_their_mean_size": null}, "optB88-vdW against rev-vdW-DF2": {"on_each_member's_sign": {"agree": 5, "disagree": 0}, "on_each_pair's_order": {"agree": 0, "disagree": 0, "too_close_to_tell": 10}, "mean_difference": 0.08, "mean_absolute_difference_as_percent_of_the_mean_size": 7.1, "mean_absolute_difference_in_changes_between_members_as_percent_of_their_mean_size": null}, "BEEF-vdW against rev-vdW-DF2": {"on_each_member's_sign": {"agree": 5, "disagree": 0}, "on_each_pair's_order": {"agree": 0, "disagree": 0, "too_close_to_tell": 10}, "mean_difference": 0.264, "mean_absolute_difference_as_percent_of_the_mean_size": 23.4, "mean_absolute_difference_in_changes_between_members_as_percent_of_their_mean_size": null}}}]}